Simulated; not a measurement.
{"material": "I-42d CuGaS₂(110) on P2/c Lu₂WO₆(001)", "family": "junctions of semiconductors and insulators", "design": {"substrate": "Lu2WO6", "film": "CuGaS2", "fit": 1}, "method": "One abrupt interface between two stoichiometric slabs in vacuum, at 0 K, with the film strained to the substrate. Indices are on the axes of each space group's standard setting. Each crystal was relaxed beforehand in r²SCAN+rVV10 in VASP. The learned potential PET-MAD ranked its faces and endings, and with D3 chose the arrangement, and but for magnetic metals and some other magnets set the film's thinning and inner displacements and each slab's far face, which DFT holds as they are. r²SCAN+rVV10 in our DFT code (PAW, 480 eV, dipole correction) relaxed up to 6 Å on each side of the interface, and the same atoms of each slab alone, for up to three pairs of endings. The values are those of the pair with the highest work of separation less the cost of its two cuts, which is the potential's less what the bare slabs gain in DFT. Band edges are those of the unstrained bulk crystals in HSE06, plus any spin–orbit shift from r²SCAN in VASP, lined up by the atoms' potentials in each slab's middle, and followed to the interface along any field there.", "check_against_measurements": {"summary": "The valence offsets were compared with published measurements on 103 pairs, whatever face was measured, and the conduction offsets on 40, many of them derived from measured gaps. They were 0.91 and 0.93 eV off (root mean square). Half of the valence offsets were within 0.38 eV, but 19 missed by over 1 eV, and the worst by 3.9 eV. Sorted afterwards, those with a face that is said to be made neutral by a partly filled plane, or with a warning of a field, did no better than predicting no change, and those with a gap of over 6 eV were about 1.2 eV off. The work and the dipole are unchecked. About a fifth of the library was added after this comparison: most of its magnets, ordered alloys and semimetals, every crystal of over 24 atoms, and those with Pr, Nd or a noble gas.", "properties": {"valence offset": {"bar": "missed, with a mean error in a change of 0.92 eV, against a bar of 0.35 and 1.76 for predicting no change", "least_change_taken_as_resolved": "0.95 eV"}, "conduction offset": {"bar": "missed, with a mean error in a change of 0.70 eV, against a bar of 0.35 and 1.42 for predicting no change", "least_change_taken_as_resolved": "0.95 eV"}}}, "known_limit": "Where our DFT code holds a lanthanide's 4f shell in the core, it uses pslibrary's PAW files with an added f projector. That projector was set by agreement with VASP, so a repeat in VASP isn't wholly independent. Our DFT code often warns that a k-mesh, which is shifted off Γ, lacks the crystal's symmetry. For 107 bulk crystals with that warning, the HSE06 gaps were within 0.1 eV of VASP's. Its effect on the slabs is untested.", "warnings": ["The 4f electrons of Lu are held in the core, as for a trivalent atom, by pslibrary's PAW files with an added f projector that was set by agreement with VASP.", "Only those faces of Lu₂WO₆ that have small cells were tried, so it may have one of lower energy.", "Nothing tests how far the two crystals would react in time, or whether this interface could be grown. Other faces, endings or oxygen contents can give very different values."], "substrate": {"formula": "Lu2WO6", "space_group": "P2/c", "lattice_lengths_A": [7.454, 5.209, 11.105], "face": "(001)", "cells_in_the_ending": 1, "outer_planes_before_relaxing": "LuO₂, WO₂ at 0.6 Å, Lu₂O₂ at 2.0 Å, O₂ at 2.4 Å", "on_the_relaxed_bare_face": "each element's outermost atom lies at a depth of 0.0 Å for O, 0.3 Å for Lu and 0.7 Å for W", "hse06_gap_eV": 4.74, "r2scan_rvv10_gap_without_spin_orbit_coupling_eV": 3.73, "spin_orbit_coupling_included": true, "bare_ionisation_energy_eV": 7.8, "bare_electron_affinity_eV": 3.06}, "film": {"formula": "CuGaS2", "space_group": "I-42d", "lattice_lengths_A": [5.306, 5.306, 10.462], "face": "(110)", "cells_in_the_ending": 1, "outer_planes_before_relaxing": "CuGaS₂, CuGaS₂ at 1.9 Å", "on_the_relaxed_bare_face": "each element's outermost atom lies at a depth of 0.0 Å for S, 0.8 Å for Ga and 0.8 Å for Cu", "note": "The lattice lengths are the unstrained crystal's, and the bare levels the strained film's.", "hse06_gap_eV": 2.18, "r2scan_rvv10_gap_without_spin_orbit_coupling_eV": 1.28, "spin_orbit_coupling_included": true, "bare_ionisation_energy_eV": 6.02, "bare_electron_affinity_eV": 3.84}, "fit": "2 cells of CuGaS₂(110) on 2 of Lu₂WO₆(001), with [1-10] along [100], in 77.7 Å² and 240 atoms; the film is strained by −0.4% and −0.7% in the plane and +0.5% along its normal", "values": {"valence_offset_eV": 2.71, "conduction_offset_eV": 0.15, "work_of_separation_J_per_m2": 1.31, "shortest_distance_across_A": 1.82, "interface_dipole_eV": 0.93, "alignment": "between types I and II, as the two conduction edges are nearly level"}, "standard_errors": {}, "definitions": {"valence_offset_eV": "The film's valence edge less the substrate's.", "conduction_offset_eV": "The film's conduction edge less the substrate's.", "work_of_separation_J_per_m2": "The energy to part the interface into two relaxed slabs, with the film still strained.", "shortest_distance_across_A": "The shortest distance between an atom of the substrate and one of the film.", "interface_dipole_eV": "How far joining raises the film's levels against the substrate's, from where a common vacuum level puts them."}, "search": ["the learned potential PET-MAD, with D3's dispersion, relaxed 64 placings of 2 pairs of endings, and has a work of separation of 1.30 J/m² for this one", "Lu₂WO₆ ends, before relaxing and in one cell of its face, in LuO₂, WO₂ at 0.6 Å, Lu₂O₂ at 2.0 Å, O₂ at 2.4 Å", "CuGaS₂ ends, before relaxing and in one cell of its face, in CuGaS₂, CuGaS₂ at 1.9 Å"], "other_endings": ["in the same DFT with Lu₂WO₆ ending in O, LuO at 1.3 Å, WO₂ at 1.7 Å, Lu₂O₂ at 3.1 Å (the cut goes through a plane of LuO₂, and leaves it partly filled, with O), which ranks 0.16 J/m² behind: valence offset +2.94 eV, conduction offset +0.38 eV, dipole +1.23 eV and work of separation 1.07 J/m², with a bare ionisation energy of 7.73 eV for Lu₂WO₆ and Ga–O nearest across (its joined cell's furthest atom, of O, moved 2.78 Å; less sure, for a rearranged joined cell, a rearranged bare slab and the start of a reaction or of mixing)"], "bonding": "shortest distance across 1.82 Å (Ga–O, the film's atom first); contacts within 1.17 times their covalent radii and 0.7 Å of both atoms' shortest: Ga–O 2.6 per nm² at 1.82–1.93 Å, Cu–O 2.6 per nm² at 1.98–2.05 Å, S–W 2.6 per nm² at 2.53–2.68 Å, S–Lu 2.6 per nm² at 2.60–2.64 Å", "structure": {"cell_A": [[0.0, 7.454, 0.0], [-10.417, 0.0, 0.0], [0.0, 0.0, 57.6]], "symbols": "O O Lu O W O O O Lu Lu O O W O O Lu O O O O Lu O W O O O Lu Lu O O W O O Lu O O O O Lu O W O O O Lu Lu O O W O O Lu O O O O Lu O W O O O Lu Lu O O W O O Lu O O O O Lu O W O O O Lu Lu O O W O O Lu O O O O Lu O W O O O Lu Lu O O W O O Lu O O O O Lu O W O O O Lu Lu O O W O O Lu O O O O Lu O W O O O Lu Lu O O W O O Lu O O S Cu Ga S S Cu Ga S S Cu Ga S S Cu Ga S S Cu Ga S S Cu Ga S S Cu Ga S S Cu Ga S S Cu Ga S S Cu Ga S S Cu Ga S S Cu Ga S S Cu Ga S S Cu Ga S S Cu Ga S S Cu Ga S S Cu Ga S S Cu Ga S S Cu Ga S S Cu Ga S S Cu Ga S S Cu Ga S S Cu Ga S S Cu Ga S", "substrate_atoms": 144, "positions_from_the_learned_potential_A": [[-1.51, 3.15, 7.42], [-0.17, 6.75, 7.31], [-3.35, 3.94, 7.55], [-2.87, 6.14, 7.58], [-3.96, 0.18, 7.95], [-4.04, 1.78, 7.17], [-4.93, 4.49, 9.08], [-2.47, 0.7, 9.18], [-1.01, 2.48, 9.3], [-1.29, 6.09, 9.21], [-2.5, 4.09, 9.61], [-4.99, 0.38, 9.54], [-3.96, 4.48, 10.85], [-4.46, 2.71, 10.82], [-2.81, 6.12, 10.91], [-3.53, 0.71, 11.21], [-0.18, 5.59, 11.25], [-1.83, 2.05, 11.52], [-3.39, 4.29, 12.62], [-5.04, 0.74, 12.8], [-1.64, 5.61, 12.9], [-2.41, 0.18, 13.17], [-1.28, 1.84, 13.27], [-0.73, 3.6, 13.27], [-0.19, 5.97, 14.48], [-2.7, 2.25, 14.53], [-4.25, 3.88, 14.74], [-3.97, 0.15, 14.74], [-2.7, 5.51, 14.96], [-0.19, 1.79, 15.0], [-1.28, 5.92, 16.21], [-0.73, 4.16, 16.21], [-2.41, 0.12, 16.31], [-1.64, 2.15, 16.58], [-5.04, 7.02, 16.68], [-3.39, 3.47, 16.87], [-1.82, 5.72, 17.98], [-0.17, 2.17, 18.17], [-3.57, 7.04, 18.27], [-2.8, 1.61, 18.54], [-3.93, 3.27, 18.64], [-4.48, 5.03, 18.64], [-5.02, 7.4, 19.85], [-2.5, 3.68, 19.89], [-0.96, 5.31, 20.11], [-1.24, 1.58, 20.11], [-2.5, 6.94, 20.32], [-5.02, 3.22, 20.37], [-3.93, 7.35, 21.58], [-4.48, 5.59, 21.58], [-2.8, 1.55, 21.68], [-3.57, 3.58, 21.95], [-0.17, 0.99, 22.05], [-1.82, 4.9, 22.23], [-3.39, 7.16, 23.36], [-5.03, 3.6, 23.58], [-1.66, 1.02, 23.64], [-2.41, 3.05, 23.95], [-1.25, 4.71, 23.98], [-0.74, 6.47, 24.04], [-0.22, 1.49, 25.36], [-2.7, 5.12, 25.24], [-4.26, 6.71, 25.55], [-3.92, 3.09, 25.58], [-2.73, 0.94, 25.78], [-0.19, 4.64, 25.72], [-1.25, 1.45, 26.95], [-0.81, 7.14, 27.15], [-2.24, 3.05, 27.02], [-1.65, 5.14, 27.22], [-5.02, 2.37, 27.62], [-3.58, 6.08, 27.53], [-6.72, 3.15, 7.42], [-5.38, 6.75, 7.31], [-8.56, 3.94, 7.55], [-8.08, 6.14, 7.58], [-9.17, 0.18, 7.95], [-9.25, 1.78, 7.17], [-10.14, 4.49, 9.08], [-7.68, 0.7, 9.18], [-6.22, 2.48, 9.3], [-6.5, 6.09, 9.21], [-7.71, 4.09, 9.61], [-10.2, 0.38, 9.54], [-9.17, 4.48, 10.85], [-9.67, 2.71, 10.82], [-8.02, 6.12, 10.91], [-8.74, 0.71, 11.21], [-5.39, 5.59, 11.25], [-7.04, 2.05, 11.52], [-8.59, 4.29, 12.62], [-10.25, 0.74, 12.8], [-6.85, 5.61, 12.9], [-7.62, 0.18, 13.17], [-6.49, 1.84, 13.27], [-5.94, 3.6, 13.27], [-5.39, 5.97, 14.48], [-7.91, 2.25, 14.53], [-9.46, 3.88, 14.74], [-9.17, 0.15, 14.74], [-7.91, 5.51, 14.96], [-5.39, 1.79, 15.0], [-6.49, 5.92, 16.21], [-5.94, 4.16, 16.21], [-7.62, 0.12, 16.31], [-6.85, 2.15, 16.58], [-10.25, 7.02, 16.68], [-8.59, 3.47, 16.87], [-7.03, 5.72, 17.98], [-5.37, 2.17, 18.17], [-8.78, 7.04, 18.27], [-8.01, 1.61, 18.54], [-9.14, 3.27, 18.64], [-9.69, 5.03, 18.64], [-10.23, 7.4, 19.85], [-7.71, 3.68, 19.89], [-6.17, 5.31, 20.11], [-6.45, 1.58, 20.11], [-7.71, 6.94, 20.32], [-10.23, 3.22, 20.37], [-9.14, 7.35, 21.58], [-9.69, 5.59, 21.58], [-8.01, 1.55, 21.68], [-8.78, 3.58, 21.95], [-5.37, 0.99, 22.05], [-7.03, 4.9, 22.23], [-8.6, 7.14, 23.34], [-10.26, 3.58, 23.55], [-6.89, 1.01, 23.63], [-7.61, 3.04, 23.91], [-6.46, 4.72, 23.98], [-5.93, 6.47, 24.02], [-5.42, 1.45, 25.29], [-7.91, 5.09, 25.2], [-9.43, 6.75, 25.55], [-9.08, 3.07, 25.53], [-7.93, 0.96, 25.69], [-5.42, 4.69, 25.77], [-6.41, 1.46, 26.92], [-6.0, 7.14, 27.19], [-7.51, 3.01, 27.05], [-6.98, 5.16, 27.29], [-10.18, 2.39, 27.78], [-8.83, 6.08, 27.43], [-10.12, 6.52, 50.09], [-0.72, 4.58, 49.56], [-5.85, 4.77, 49.57], [-4.96, 6.54, 50.43], [-2.45, 4.67, 48.17], [-3.95, 6.45, 48.39], [-8.86, 6.45, 48.21], [-2.42, 0.82, 48.2], [-5.01, 6.5, 46.34], [-6.3, 4.61, 46.33], [-1.11, 4.65, 46.32], [-10.18, 6.49, 46.32], [-2.39, 0.89, 44.44], [-3.7, 2.76, 44.44], [-3.71, 6.49, 44.44], [-2.39, 4.62, 44.44], [-10.2, 6.48, 42.56], [-1.1, 4.62, 42.55], [-6.31, 4.62, 42.56], [-5.0, 6.48, 42.55], [-2.39, 4.62, 40.67], [-3.7, 6.49, 40.67], [-3.71, 2.76, 40.67], [-2.39, 0.89, 40.67], [-5.0, 6.48, 38.79], [-6.31, 4.62, 38.78], [-1.11, 4.62, 38.79], [-10.2, 6.48, 38.78], [-2.39, 0.89, 36.9], [-3.7, 2.76, 36.9], [-3.71, 6.49, 36.9], [-2.39, 4.62, 36.9], [-10.2, 6.48, 35.02], [-6.31, 0.9, 35.01], [-6.31, 4.62, 35.02], [-5.0, 6.48, 35.01], [-2.44, 4.65, 33.21], [-3.82, 6.48, 33.01], [-3.7, 2.75, 33.14], [-2.43, 0.86, 33.14], [-5.01, 6.55, 31.05], [-6.25, 4.7, 31.4], [-6.36, 0.94, 31.16], [-10.19, 6.52, 31.22], [-2.31, 1.05, 29.27], [-3.63, 2.76, 29.65], [-3.52, 6.61, 29.28], [-2.38, 4.64, 29.71], [-4.91, 2.79, 50.09], [-5.93, 0.86, 49.56], [-0.64, 1.04, 49.57], [-10.17, 2.81, 50.43], [-7.66, 0.94, 48.17], [-9.15, 2.73, 48.39], [-3.65, 2.73, 48.21], [-7.63, 4.55, 48.2], [-10.22, 2.77, 46.34], [-1.09, 0.89, 46.33], [-6.32, 0.92, 46.32], [-4.97, 2.76, 46.32], [-7.6, 4.62, 44.44], [-8.91, 6.49, 44.44], [-8.92, 2.76, 44.44], [-7.6, 0.89, 44.44], [-5.0, 2.76, 42.56], [-6.31, 0.9, 42.55], [-1.11, 0.89, 42.56], [-10.2, 2.76, 42.55], [-7.6, 0.89, 40.67], [-8.91, 2.76, 40.67], [-8.92, 6.49, 40.67], [-7.6, 4.62, 40.67], [-10.2, 2.76, 38.79], [-1.1, 0.9, 38.78], [-6.31, 0.89, 38.79], [-5.0, 2.76, 38.78], [-7.6, 4.62, 36.9], [-8.91, 6.49, 36.9], [-8.92, 2.76, 36.9], [-7.6, 0.89, 36.9], [-5.0, 2.76, 35.02], [-1.1, 4.62, 35.01], [-1.11, 0.89, 35.02], [-10.2, 2.76, 35.01], [-7.57, 0.9, 33.11], [-8.91, 2.75, 33.12], [-8.91, 6.53, 33.12], [-7.64, 4.64, 33.19], [-10.24, 2.68, 31.28], [-1.18, 0.86, 31.24], [-0.99, 4.6, 31.45], [-5.06, 2.8, 31.31], [-7.71, 4.48, 29.71], [-8.9, 6.4, 29.36], [-9.07, 2.75, 29.29], [-7.68, 0.92, 29.28]], "relaxed_positions_A": [[-1.51, 3.15, 7.42], [-0.17, 6.75, 7.31], [-3.35, 3.94, 7.55], [-2.87, 6.14, 7.58], [-3.96, 0.18, 7.95], [-4.04, 1.78, 7.17], [-4.93, 4.49, 9.08], [-2.47, 0.7, 9.18], [-1.01, 2.48, 9.3], [-1.29, 6.09, 9.21], [-2.5, 4.09, 9.61], [-4.99, 0.38, 9.54], [-3.96, 4.48, 10.85], [-4.46, 2.71, 10.82], [-2.81, 6.12, 10.91], [-3.53, 0.71, 11.21], [-0.18, 5.59, 11.25], [-1.83, 2.05, 11.52], [-3.39, 4.29, 12.62], [-5.04, 0.74, 12.8], [-1.64, 5.61, 12.9], [-2.41, 0.18, 13.17], [-1.28, 1.84, 13.27], [-0.73, 3.6, 13.27], [-0.19, 5.97, 14.48], [-2.7, 2.25, 14.53], [-4.25, 3.88, 14.74], [-3.97, 0.15, 14.74], [-2.7, 5.51, 14.96], [-0.19, 1.79, 15.0], [-1.28, 5.92, 16.21], [-0.73, 4.16, 16.21], [-2.41, 0.12, 16.31], [-1.64, 2.15, 16.58], [-5.04, 7.02, 16.68], [-3.39, 3.47, 16.87], [-1.82, 5.72, 17.98], [-0.17, 2.17, 18.17], [-3.57, 7.04, 18.27], [-2.8, 1.61, 18.54], [-3.93, 3.27, 18.64], [-4.48, 5.03, 18.64], [-5.02, 7.4, 19.85], [-2.5, 3.68, 19.89], [-0.96, 5.31, 20.11], [-1.24, 1.58, 20.11], [-2.5, 6.94, 20.32], [-5.02, 3.22, 20.37], [-3.93, 7.35, 21.58], [-4.48, 5.59, 21.58], [-2.8, 1.55, 21.68], [-3.57, 3.58, 21.95], [-0.17, 0.99, 22.05], [-1.82, 4.9, 22.23], [-3.39, 7.16, 23.35], [-5.02, 3.6, 23.55], [-1.67, 1.02, 23.64], [-2.41, 3.04, 23.91], [-1.26, 4.69, 23.98], [-0.76, 6.47, 24.03], [-0.21, 1.47, 25.3], [-2.72, 5.11, 25.22], [-4.27, 6.72, 25.54], [-3.92, 3.07, 25.53], [-2.74, 0.94, 25.72], [-0.2, 4.63, 25.69], [-1.26, 1.44, 26.93], [-0.81, 7.11, 27.05], [-2.24, 3.05, 26.93], [-1.66, 5.13, 27.18], [-5.0, 2.34, 27.59], [-3.57, 6.09, 27.46], [-6.72, 3.15, 7.42], [-5.38, 6.75, 7.31], [-8.56, 3.94, 7.55], [-8.08, 6.14, 7.58], [-9.17, 0.18, 7.95], [-9.25, 1.78, 7.17], [-10.14, 4.49, 9.08], [-7.68, 0.7, 9.18], [-6.22, 2.48, 9.3], [-6.5, 6.09, 9.21], [-7.71, 4.09, 9.61], [-10.2, 0.38, 9.54], [-9.17, 4.48, 10.85], [-9.67, 2.71, 10.82], [-8.02, 6.12, 10.91], [-8.74, 0.71, 11.21], [-5.39, 5.59, 11.25], [-7.04, 2.05, 11.52], [-8.59, 4.29, 12.62], [-10.25, 0.74, 12.8], [-6.85, 5.61, 12.9], [-7.62, 0.18, 13.17], [-6.49, 1.84, 13.27], [-5.94, 3.6, 13.27], [-5.39, 5.97, 14.48], [-7.91, 2.25, 14.53], [-9.46, 3.88, 14.74], [-9.17, 0.15, 14.74], [-7.91, 5.51, 14.96], [-5.39, 1.79, 15.0], [-6.49, 5.92, 16.21], [-5.94, 4.16, 16.21], [-7.62, 0.12, 16.31], [-6.85, 2.15, 16.58], [-10.25, 7.02, 16.68], [-8.59, 3.47, 16.87], [-7.03, 5.72, 17.98], [-5.37, 2.17, 18.17], [-8.78, 7.04, 18.27], [-8.01, 1.61, 18.54], [-9.14, 3.27, 18.64], [-9.69, 5.03, 18.64], [-10.23, 7.4, 19.85], [-7.71, 3.68, 19.89], [-6.17, 5.31, 20.11], [-6.45, 1.58, 20.11], [-7.71, 6.94, 20.32], [-10.23, 3.22, 20.37], [-9.14, 7.35, 21.58], [-9.69, 5.59, 21.58], [-8.01, 1.55, 21.68], [-8.78, 3.58, 21.95], [-5.37, 0.99, 22.05], [-7.03, 4.9, 22.23], [-8.6, 7.14, 23.33], [-10.25, 3.58, 23.52], [-6.89, 1.0, 23.62], [-7.61, 3.03, 23.89], [-6.47, 4.7, 23.99], [-5.94, 6.48, 24.03], [-5.42, 1.45, 25.25], [-7.94, 5.08, 25.17], [-9.46, 6.75, 25.53], [-9.1, 3.05, 25.49], [-7.94, 0.94, 25.66], [-5.43, 4.67, 25.74], [-6.43, 1.45, 26.88], [-5.99, 7.11, 27.1], [-7.49, 3.02, 26.97], [-7.01, 5.18, 27.23], [-10.18, 2.39, 27.7], [-8.85, 6.06, 27.37], [-10.13, 6.49, 50.02], [-0.72, 4.55, 49.48], [-5.86, 4.73, 49.5], [-4.96, 6.5, 50.35], [-2.45, 4.63, 48.1], [-3.95, 6.42, 48.32], [-8.87, 6.42, 48.13], [-2.43, 0.79, 48.13], [-5.01, 6.47, 46.26], [-6.3, 4.58, 46.26], [-1.12, 4.62, 46.25], [-10.19, 6.45, 46.24], [-2.4, 0.86, 44.37], [-3.71, 2.73, 44.36], [-3.71, 6.45, 44.36], [-2.39, 4.59, 44.36], [-10.21, 6.45, 42.48], [-1.1, 4.59, 42.48], [-6.32, 4.59, 42.48], [-5.0, 6.45, 42.48], [-2.4, 4.59, 40.6], [-3.71, 6.46, 40.59], [-3.71, 2.72, 40.6], [-2.39, 0.86, 40.59], [-5.0, 6.45, 38.71], [-6.31, 4.59, 38.71], [-1.11, 4.59, 38.71], [-10.21, 6.45, 38.71], [-2.4, 0.86, 36.83], [-3.71, 2.73, 36.82], [-3.71, 6.45, 36.83], [-2.39, 4.59, 36.82], [-10.21, 6.45, 34.94], [-6.31, 0.86, 34.94], [-6.32, 4.59, 34.94], [-5.0, 6.45, 34.94], [-2.43, 4.61, 33.13], [-3.79, 6.44, 32.97], [-3.69, 2.71, 33.07], [-2.42, 0.82, 33.06], [-5.0, 6.52, 31.0], [-6.21, 4.65, 31.36], [-6.34, 0.91, 31.09], [-10.23, 6.49, 31.13], [-2.32, 1.05, 29.2], [-3.89, 2.68, 29.28], [-3.51, 6.56, 29.22], [-2.45, 4.54, 29.63], [-4.92, 2.76, 50.02], [-5.93, 0.82, 49.48], [-0.65, 1.01, 49.5], [-10.17, 2.78, 50.35], [-7.66, 0.91, 48.1], [-9.16, 2.69, 48.32], [-3.66, 2.69, 48.13], [-7.63, 4.51, 48.13], [-10.22, 2.74, 46.26], [-1.1, 0.85, 46.26], [-6.32, 0.89, 46.25], [-4.98, 2.73, 46.24], [-7.6, 4.59, 44.37], [-8.92, 6.46, 44.36], [-8.92, 2.72, 44.36], [-7.6, 0.86, 44.36], [-5.0, 2.72, 42.48], [-6.31, 0.86, 42.48], [-1.11, 0.86, 42.48], [-10.21, 2.72, 42.48], [-7.6, 0.86, 40.6], [-8.92, 2.73, 40.59], [-8.92, 6.45, 40.6], [-7.6, 4.59, 40.59], [-10.21, 2.72, 38.71], [-1.1, 0.86, 38.71], [-6.32, 0.86, 38.71], [-5.0, 2.72, 38.71], [-7.6, 4.59, 36.83], [-8.92, 6.46, 36.82], [-8.92, 2.72, 36.83], [-7.6, 0.86, 36.82], [-5.0, 2.72, 34.94], [-1.1, 4.59, 34.94], [-1.11, 0.86, 34.94], [-10.21, 2.72, 34.94], [-7.57, 0.86, 33.02], [-8.89, 2.71, 33.06], [-8.93, 6.49, 33.03], [-7.63, 4.6, 33.1], [-10.22, 2.66, 31.21], [-1.16, 0.87, 31.16], [-1.02, 4.56, 31.34], [-5.02, 2.75, 31.21], [-7.65, 4.46, 29.64], [-8.91, 6.38, 29.32], [-9.04, 2.75, 29.22], [-7.66, 0.9, 29.19]], "largest_force_eV_per_A": 0.051}, "run_times": ["structure search with the learned potential PET-MAD and D3 (240 atoms): 1,227 s on 16 vCPUs (AMD EPYC).", "r²SCAN+rVV10 potentials and edges of a bulk crystal in our DFT code (36 atoms): 31 s on 16 vCPUs (AMD EPYC).", "HSE06 band edges of a bulk crystal in our DFT code (36 atoms): 98 s on 60 vCPUs (AMD EPYC).", "r²SCAN+rVV10 potentials and edges of a bulk crystal in our DFT code (8 atoms): 7 s on 16 vCPUs (AMD EPYC).", "HSE06 band edges of a bulk crystal in our DFT code (8 atoms): 11 s on 16 vCPUs (AMD EPYC).", "r²SCAN+rVV10 relaxation of a slab in our DFT code, 8 runs (144 to 240 atoms): 328 to 4,711 s each on 16 vCPUs (AMD EPYC).", "r²SCAN+rVV10 single point of a slab in our DFT code, 4 runs (144 to 240 atoms): 249 to 7,409 s each on 16 vCPUs (AMD EPYC, Intel Xeon).", "r²SCAN+rVV10 relaxation of a slab in our DFT code (96 atoms): 59 s on 16 vCPUs (AMD EPYC).", "r²SCAN+rVV10 single point of a slab in our DFT code (96 atoms): 86 s on 16 vCPUs (AMD EPYC)."]}